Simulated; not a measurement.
{"property": "how strain changes a point defect's energies", "host": "rutile SnO2", "formula": "SnO2", "defect": "Sb on a site of Sn paired with Zn on a site of Sn", "symbol": "Sb_Sn–Zn_Sn", "method": "Plane-wave PAW DFT, in a supercell of 120 sites with one k-point away from Γ, Gaussian smearing of 0.01 eV and no symmetry, at 0 K and without vibrations, dispersion or spin–orbit coupling. Each charge starts from its own lowest site, structure and spin, which a search of many sites, rebonded shapes and random moves had found in r²SCAN and HSE06, without strain and with an older build. HSE06 relaxed the atoms to 0.005 eV/Å without strain, and to 0.01 at each strain of the series. DD-r²SCAN, r²SCAN and HSEsol each moved the atoms again, without strain. Each method has its own lattice and elastic constants, and its cutoff's middle is 510 eV in HSE06, 570 eV in DD-r²SCAN, 570 eV in r²SCAN and 570 eV in HSEsol. DD-r²SCAN is a dielectric-dependent global hybrid on r²SCAN, whose 24.3% of exact exchange is the inverse of r²SCAN's optical permittivity. G₀W₀ gives only the slope of the host's gap, on r²SCAN's orbitals and lattice and among 4×4×4 k-points, and warned that its gap or screening isn't converged. Each relaxed cell was searched for lower electronic states, with an open shell's net spin held. A strained one starts from the unstrained structure and magnetic order, so another form may come lower under strain. Dipoles come from the stress less the perfect supercell's, averaged over the defect's own symmetry. Charged formation energies have Kumagai and Oba's correction, with r²SCAN's static permittivity and its slope in the strain. Their dipoles take the band edge's own slope, in place of the program's estimated offset.", "known_error": "Against measurements, and as a share of their mean size, HSE06 missed the volumes of 12 dopants in Si, Ge, GaAs and diamond by 20% on average, the pressure shifts of 16 levels in Si, Ge, GaAs and InP by 19%, and the traceless dipoles of 6 defects in Si and diamond by 26%, with every clear sign right. Most of those levels' shifts are largely the band's own. No other host was checked, and so no oxide or nitride.", "definitions": "Strain and stress are positive in tension. The conventional cell's a lies along x and its b in the plane of x and y, and tensors are listed as xx, yy, zz, yz, xz and xy. The elastic dipole is minus the formation energy's slope in the strain, with the atoms' chemical potentials fixed. The relaxation volume is that energy's slope in the pressure, where 1 Å³ is 6.24 meV/GPa. It's the crystal's change of volume at a fixed number of sites. An atom's listed neighbours are only its nearest, and may leave out bonds that are over about a tenth longer. A charged defect's values depend on where its electrons go, and have the Fermi level tied to the valence band's top unless they name the conduction band. Where a strain splits either edge, dipoles and slopes take its mean, while the series takes the highest valence state and the lowest conduction one. Under biaxial strain the crystal is a film on the named plane with a free face, and under uniaxial stress a bar along the named direction with free sides, both by linear elasticity. Slopes are for the printed orientation under each equivalent plane or direction. The series takes at each sign the one that lowers the energy most, as if the defect could turn. Each charge is oriented and turned by itself, so the difference of two charges' printed slopes needn't be a level's. The values hold only for the printed form and its copies under the host's symmetry. Any form on an unlike site or along an unlike bond wasn't strained, though it can lie close in energy and have slopes of the other sign.", "notes": ["By the search it can also take the charge +2, at which it wasn't strained.", "All the methods share a supercell and k-point that needn't have the host's symmetry. Where an unpaired electron has nearly equal orbitals to choose from, that can pick one or turn the dipole.", "r²SCAN has no value for the charge +1, since its spin was shared out differently.", "r²SCAN has no value for the charge 0, since its spin was shared out differently."], "host_crystal": {"space_group": "P4_2/mnm", "a_b_c_Å": {"HSE06": [4.755, 4.755, 3.188], "DD-r²SCAN": [4.721, 4.721, 3.172], "r²SCAN": [4.76, 4.76, 3.201], "HSEsol": [4.718, 4.718, 3.172]}, "volume_per_atom_Å3": {"HSE06": 12.01, "DD-r²SCAN": 11.78, "r²SCAN": 12.08, "HSEsol": 11.77}, "bulk_modulus_GPa": {"HSE06": 206, "DD-r²SCAN": 227, "r²SCAN": 203, "HSEsol": 220}, "elastic_constants_in_HSE06_GPa": {"C11": 259, "C12": 173, "C13": 155, "C33": 454, "C44": 101, "C66": 206}, "band_gap_eV": {"HSE06": 2.94, "DD-r²SCAN": 4.32, "r²SCAN": 1.78, "HSEsol": 3.08}, "gap_under_pressure_meV_per_GPa": {"HSE06": 55.0, "DD-r²SCAN": 53.7, "r²SCAN": 53.5, "HSEsol": 53.4, "G₀W₀": 69.0}, "dipole_to_add_per_unit_charge_for_the_conduction_band_in_HSE06_eV": [10.5, 10.5, 15.2, 0.0, 0.0, 0.0]}, "states": [{"charge": 1, "net_spin_μB": 2, "structure_in_HSE06": {"point_group_within_0.04_Å": "1", "in_words": "One Zn has 3 O at 1.95 to 2.03 Å and 3 O at 2.19 to 2.28 Å, and lies 0.27 Å from a site of Sn, which in the perfect crystal has 6 neighbours at a mean 2.06 Å. One Sb has 6 O at 1.94 to 2.02 Å, and lies on a site of Sn, which in the perfect crystal has 6 neighbours at a mean 2.06 Å. The largest moments, in μB, are 0.87 on O and 0.87 on O.", "nearest_atoms_Å": ["Zn 0.00 -0.14 1.54", "Sb 0.00 0.14 -1.54", "O -0.89 1.04 -0.08", "O -1.52 -1.35 1.61", "O 0.95 -0.79 -0.12", "O -1.42 -1.29 -1.59", "O 0.91 -0.76 -3.11", "O 1.44 1.57 -1.59", "O -0.90 1.03 -3.11", "O 0.96 -0.78 3.21", "O 1.40 1.58 1.61", "O -0.94 1.08 3.22"]}, "Bader_charges_and_volumes_in_HSE06": "Zn +1.43 e and 8.9 Å³; Sb +3.12 e and 9.0 Å³; the perfect host's O -1.32 e and 13.1 Å³; the perfect host's Sn +2.64 e and 9.8 Å³", "elastic_dipole_eV": {"HSE06": [0.0, -0.6, -0.4, -0.4, 0.1, -0.1], "DD-r²SCAN": [-0.4, -0.9, -0.8, -0.4, 0.1, -0.3], "HSEsol": [-0.8, -1.5, -1.4, -0.3, 0.1, -0.3]}, "relaxation_volume_Å3": {"HSE06": -0.2, "DD-r²SCAN": -0.5, "HSEsol": -0.9}, "relaxation_volume_with_the_Fermi_level_at_the_conduction_band_Å3": {"HSE06": 8.6, "DD-r²SCAN": 8.1, "HSEsol": 7.7}, "slopes_of_the_formation_energy": {"meV_per_%_of_biaxial_strain": {"(0 0 1)": {"HSE06": 3, "DD-r²SCAN": 7, "HSEsol": 13}}, "meV_per_%_of_strain_under_uniaxial_stress": {"[1 0 0]": {"HSE06": -4, "DD-r²SCAN": -3, "HSEsol": -3}, "[0 1 0]": {"HSE06": 5, "DD-r²SCAN": 6, "HSEsol": 9}}}}, {"charge": 0, "net_spin_μB": 1, "structure_in_HSE06": {"point_group_within_0.04_Å": "m", "in_words": "One Zn has 6 O at 2.04 to 2.26 Å, and lies 0.17 Å from a site of Sn, which in the perfect crystal has 6 neighbours at a mean 2.06 Å. One Sb has 6 O at 1.93 to 2.02 Å, and lies on a site of Sn, which in the perfect crystal has 6 neighbours at a mean 2.06 Å. The largest moments, in μB, are 0.86 on O.", "nearest_atoms_Å": ["Zn 0.06 -0.06 1.55", "Sb -0.06 0.06 -1.55", "O -0.97 0.97 -0.10", "O 0.88 -0.88 -0.13", "O -1.48 -1.36 -1.60", "O 1.36 1.48 -1.60", "O 0.84 -0.84 -3.12", "O -0.96 0.96 -3.12", "O 0.88 -0.88 3.24", "O 1.38 1.53 1.62", "O -1.52 -1.39 1.61", "O -1.00 1.00 3.23"]}, "Bader_charges_and_volumes_in_HSE06": "Zn +1.44 e and 8.9 Å³; Sb +3.13 e and 8.9 Å³", "elastic_dipole_eV": {"HSE06": [-0.7, -0.7, -3.0, -0.5, 0.5, -4.6], "DD-r²SCAN": [-1.1, -1.1, -3.6, -0.6, 0.6, -5.2], "HSEsol": [-1.4, -1.4, -3.8, -0.5, 0.5, -4.6]}, "relaxation_volume_Å3": {"HSE06": -0.8, "DD-r²SCAN": -1.1, "HSEsol": -1.3}, "slopes_of_the_formation_energy": {"meV_per_%_of_biaxial_strain": {"(0 0 1)": {"HSE06": -7, "DD-r²SCAN": -2, "HSEsol": 1}}, "meV_per_%_of_strain_under_uniaxial_stress": {"[1 0 0], [0 1 0]": {"HSE06": -1, "DD-r²SCAN": 0, "HSEsol": 0}}}}, {"charge": -1, "net_spin_μB": 0, "structure_in_HSE06": {"point_group_within_0.1_Å": "mm2", "in_words": "One Zn has 6 O at 2.08 to 2.17 Å, and lies on a site of Sn, which in the perfect crystal has 6 neighbours at a mean 2.06 Å. One Sb has 6 O at 1.94 to 2.03 Å, and lies on a site of Sn, which in the perfect crystal has 6 neighbours at a mean 2.06 Å.", "nearest_atoms_Å": ["Zn 0.00 0.00 1.59", "Sb 0.00 0.00 -1.59", "O -0.92 0.92 -0.16", "O 0.92 -0.92 -0.16", "O -1.43 -1.42 -1.64", "O 1.43 1.42 -1.64", "O 0.90 -0.90 -3.16", "O -0.90 0.90 -3.16", "O 1.47 1.47 1.55", "O -1.47 -1.47 1.55", "O 0.93 -0.94 3.20", "O -0.93 0.94 3.20"]}, "Bader_charges_and_volumes_in_HSE06": "Zn +1.44 e and 8.8 Å³; Sb +3.12 e and 8.9 Å³", "elastic_dipole_eV": {"HSE06": [-1.3, -1.3, -3.3, 0.0, 0.0, 0.0], "DD-r²SCAN": [-1.8, -1.8, -3.9, 0.0, 0.0, -0.3], "r²SCAN": [-1.8, -1.8, -3.9, 0.0, 0.0, -0.2], "HSEsol": [-1.9, -1.9, -4.1, 0.0, 0.0, -0.2]}, "relaxation_volume_Å3": {"HSE06": -1.2, "DD-r²SCAN": -1.5, "r²SCAN": -1.7, "HSEsol": -1.7}, "relaxation_volume_with_the_Fermi_level_at_the_conduction_band_Å3": {"HSE06": -10.1, "DD-r²SCAN": -10.2, "r²SCAN": -10.3, "HSEsol": -10.2}, "slopes_of_the_formation_energy": {"meV_per_%_of_biaxial_strain": {"(0 0 1)": {"HSE06": 3, "DD-r²SCAN": 9, "r²SCAN": 8, "HSEsol": 9}}, "meV_per_%_of_strain_under_uniaxial_stress": {"[1 0 0], [0 1 0]": {"HSE06": 1, "DD-r²SCAN": 2, "r²SCAN": 2, "HSEsol": 2}}}}], "levels": [{"transition": "(+1/0)", "above_the_valence_band_eV": {"HSE06": 0.49, "DD-r²SCAN": 1.14, "HSEsol": 0.41}, "growth_of_its_distance_from_the_valence_band_meV_per_GPa": {"HSE06": -4, "DD-r²SCAN": -4, "HSEsol": -3}, "growth_of_its_distance_from_the_conduction_band_meV_per_GPa": {"HSE06": 59, "DD-r²SCAN": 58, "HSEsol": 56}}, {"transition": "(0/-1)", "above_the_valence_band_eV": {"HSE06": 0.94, "DD-r²SCAN": 1.61, "HSEsol": 0.86}, "growth_of_its_distance_from_the_valence_band_meV_per_GPa": {"HSE06": -3, "DD-r²SCAN": -3, "HSEsol": -2}, "growth_of_its_distance_from_the_conduction_band_meV_per_GPa": {"HSE06": 58, "DD-r²SCAN": 57, "HSEsol": 55}}], "agreement_of_the_methods": "Each of the defect's volumes and slopes has 3 to 4 methods. Of the 10 that aren't close to zero, they agree on every sign, and their range is a median 32% of the largest size. They agree on the order of the charges' volumes.", "series_in_HSE06": {"hydrostatic_pressure": {"volume_change_%": [-1.5, 0.0, 1.5], "pressure_GPa": [3.22, 0.0, -2.96], "band_gap_eV": [3.117, 2.944, 2.778], "charge_+1": {"change_in_formation_energy_meV": [-10, 0, -1], "the_same_at_the_conduction_band_meV": [163, 0, -167], "mean_distance_from_Zn_to_its_3_nearest_O_Å": [1.991, 1.999, 2.006], "mean_distance_from_Sb_to_its_6_nearest_O_Å": [1.985, 1.994, 2.002]}, "charge_0": {"change_in_formation_energy_meV": [-21, 0, 11], "mean_distance_from_Zn_to_its_6_nearest_O_Å": [2.099, 2.114, 2.13], "mean_distance_from_Sb_to_its_6_nearest_O_Å": [1.98, 1.988, 1.997]}, "charge_-1": {"change_in_formation_energy_meV": [-29, 0, 20], "mean_distance_from_Zn_to_its_6_nearest_O_Å": [2.098, 2.113, 2.128], "mean_distance_from_Sb_to_its_6_nearest_O_Å": [1.982, 1.99, 1.999]}, "(+1/0)_above_the_valence_band_eV": [0.475, 0.486, 0.498], "(0/-1)_above_the_valence_band_eV": [0.935, 0.943, 0.951]}, "biaxial_strain_on_(0 0 1)": {"strain_%": [-2.0, -1.0, 0.0, 1.0, 2.0], "stress_GPa": [-6.99, -3.38, 0.0, 3.14, 6.02], "volume_change_per_unit_strain": 1.32, "band_gap_eV": [3.184, 3.058, 2.944, 2.844, 2.76], "rise_of_the_valence_top_beyond_its_mean_slope_meV": [-8, -2, 0, -2, -9], "charge_+1": {"change_in_formation_energy_meV": [-39, -11, 0, -6, -28], "the_same_at_the_conduction_band_meV": [201, 103, 0, -106, -212], "mean_distance_from_Zn_to_its_3_nearest_O_Å": [1.992, 1.996, 1.999, 2.001, 2.002], "mean_distance_from_Sb_to_its_6_nearest_O_Å": [1.979, 1.986, 1.994, 2.001, 2.009]}, "charge_0": {"change_in_formation_energy_meV": [-13, 0, 0, -14, -41], "mean_distance_from_Zn_to_its_6_nearest_O_Å": [2.096, 2.105, 2.114, 2.123, 2.132], "mean_distance_from_Sb_to_its_6_nearest_O_Å": [1.974, 1.981, 1.988, 1.996, 2.003]}, "charge_-1": {"change_in_formation_energy_meV": [-30, -9, 0, -3, -18], "mean_distance_from_Zn_to_its_6_nearest_O_Å": [2.095, 2.104, 2.113, 2.122, 2.13], "mean_distance_from_Sb_to_its_6_nearest_O_Å": [1.976, 1.983, 1.99, 1.997, 2.005]}, "(+1/0)_above_the_valence_band_eV": [0.511, 0.497, 0.486, 0.478, 0.473], "(0/-1)_above_the_valence_band_eV": [0.926, 0.934, 0.943, 0.954, 0.966]}, "uniaxial_stress_along_[1 0 0]_unless_another_is_named": {"strain_%": [-1.0, 0.0, 1.0], "stress_GPa": [-1.34, 0.0, 1.36], "volume_change_per_unit_strain": 0.27, "band_gap_eV": [2.968, 2.944, 2.923], "charge_+1": {"direction": ["[0 1 0]", null, "[1 0 0]"], "change_in_formation_energy_meV": [-10, 0, -8], "the_same_at_the_conduction_band_meV": [14, 0, -29], "mean_distance_from_Zn_to_its_3_nearest_O_Å": [1.999, 1.999, 1.999], "mean_distance_from_Sb_to_its_6_nearest_O_Å": [1.992, 1.994, 1.995]}, "charge_0": {"change_in_formation_energy_meV": [-1, 0, -2], "mean_distance_from_Zn_to_its_6_nearest_O_Å": [2.112, 2.114, 2.116], "mean_distance_from_Sb_to_its_6_nearest_O_Å": [1.987, 1.988, 1.99]}, "charge_-1": {"change_in_formation_energy_meV": [1, 0, 3], "mean_distance_from_Zn_to_its_6_nearest_O_Å": [2.111, 2.113, 2.115], "mean_distance_from_Sb_to_its_6_nearest_O_Å": [1.989, 1.99, 1.992]}, "(+1/0)_above_the_valence_band_eV": [0.495, 0.486, 0.492], "(0/-1)_above_the_valence_band_eV": [0.944, 0.943, 0.948]}}, "run_times": ["HSE06 relaxation and search for lower states of the perfect supercell, in the DFT code (120 atoms): 27 s on one H200.", "HSE06 relaxation and search for lower states, in the DFT code, 3 runs (120 atoms): 30 to 39 s each on one H100.", "HSE06 relaxations and searches for lower states under strain of the perfect supercell, in the DFT code, 3 runs (120 atoms): 38 to 43 s each on one H200.", "HSE06 relaxations and searches for lower states under strain of the perfect supercell, in the DFT code (120 atoms): 67 s on one H100.", "HSE06 relaxations and searches for lower states under strain, in the DFT code, 3 runs (120 atoms): 181 to 213 s each on one H100.", "DD-r²SCAN relaxation and search for lower states of the perfect supercell, in the DFT code (120 atoms): 31 s on one H200.", "DD-r²SCAN relaxation and search for lower states, in the DFT code, 3 runs (120 atoms): 35 to 56 s each on one H100.", "r²SCAN relaxation and search for lower states of the perfect supercell, in the DFT code (120 atoms): 69 s on 8 vCPUs (AMD EPYC).", "r²SCAN relaxation and search for lower states, in the DFT code, 3 runs (120 atoms): 148 to 896 s each on 8 vCPUs (AMD EPYC 9755).", "HSEsol relaxation and search for lower states of the perfect supercell, in the DFT code (120 atoms): 30 s on one H200.", "HSEsol relaxation and search for lower states, in the DFT code, 3 runs (120 atoms): 35 to 64 s each on one H100."]}